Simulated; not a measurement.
{"material": "C2/m Al₂O₃(100) on Pnma CaZrO₃(010)", "family": "junctions of semiconductors and insulators", "design": {"substrate": "CaZrO3", "film": "Al2O3 C2/m", "fit": 1}, "method": "One abrupt interface between two stoichiometric slabs in vacuum, at 0 K, with the film strained to the substrate. Indices are on the axes of each space group's standard setting. Each crystal was relaxed beforehand in r²SCAN+rVV10 in VASP. The learned potential PET-MAD ranked its faces and endings, and with D3 chose the arrangement, and but for magnetic metals and some other magnets set the film's thinning and inner displacements and each slab's far face, which DFT holds as they are. r²SCAN+rVV10 in our DFT code (PAW, 480 eV, dipole correction) relaxed up to 6 Å on each side of the interface, and the same atoms of each slab alone, for up to three pairs of endings. The values are those of the pair with the highest work of separation less the cost of its two cuts, which is the potential's less what the bare slabs gain in DFT. Band edges are those of the unstrained bulk crystals in HSE06, plus any spin–orbit shift from r²SCAN in VASP, lined up by the atoms' potentials in each slab's middle, and followed to the interface along any field there.", "check_against_measurements": {"summary": "The valence offsets were compared with published measurements on 103 pairs, whatever face was measured, and the conduction offsets on 40, many of them derived from measured gaps. They were 0.91 and 0.93 eV off (root mean square). Half of the valence offsets were within 0.38 eV, but 19 missed by over 1 eV, and the worst by 3.9 eV. Sorted afterwards, those with a face that is said to be made neutral by a partly filled plane, or with a warning of a field, did no better than predicting no change, and those with a gap of over 6 eV were about 1.2 eV off. The work and the dipole are unchecked. About a fifth of the library was added after this comparison: most of its magnets, ordered alloys and semimetals, every crystal of over 24 atoms, and those with Pr, Nd or a noble gas.", "properties": {"valence offset": {"bar": "missed, with a mean error in a change of 0.92 eV, against a bar of 0.35 and 1.76 for predicting no change", "least_change_taken_as_resolved": "0.95 eV"}, "conduction offset": {"bar": "missed, with a mean error in a change of 0.70 eV, against a bar of 0.35 and 1.42 for predicting no change", "least_change_taken_as_resolved": "0.95 eV"}}}, "known_limit": "Our DFT code often warns that a k-mesh, which is shifted off Γ, lacks the crystal's symmetry. For 107 bulk crystals with that warning, the HSE06 gaps were within 0.1 eV of VASP's. Its effect on the slabs is untested.", "warnings": ["Nothing tests how far the two crystals would react in time, or whether this interface could be grown. Other faces, endings or oxygen contents can give very different values."], "substrate": {"formula": "CaZrO3", "space_group": "Pnma", "lattice_lengths_A": [5.766, 7.999, 5.572], "face": "(010)", "cells_in_the_ending": 1, "outer_planes_before_relaxing": "O₂, Zr₂ at 0.5 Å, O₂ at 0.9 Å, Ca₂O₂ at 2.5 Å", "on_the_relaxed_bare_face": "each element's outermost atom lies at a depth of 0.0 Å for O, 0.4 Å for Zr and 2.2 Å for Ca", "hse06_gap_eV": 5.63, "r2scan_rvv10_gap_without_spin_orbit_coupling_eV": 4.57, "spin_orbit_coupling_included": true, "bare_ionisation_energy_eV": 7.05, "bare_electron_affinity_eV": 1.41}, "film": {"formula": "Al2O3", "space_group": "C2/m", "lattice_lengths_A": [11.754, 2.903, 5.61], "face": "(100)", "cells_in_the_ending": 1, "outer_planes_before_relaxing": "AlO₂, Al at 0.9 Å, O₂ at 2.0 Å", "on_the_relaxed_bare_face": "each element's outermost atom lies at a depth of 0.0 Å for O and 0.3 Å for Al", "note": "The lattice lengths are the unstrained crystal's, and the bare levels the strained film's.", "hse06_gap_eV": 6.64, "r2scan_rvv10_gap_without_spin_orbit_coupling_eV": 5.57, "spin_orbit_coupling_included": false, "bare_ionisation_energy_eV": 7.95, "bare_electron_affinity_eV": 1.31}, "fit": "2 cells of Al₂O₃(100) on 1 of CaZrO₃(010), with [001] along [001], in 32.1 Å² and 130 atoms; the film is strained by −0.7% and −0.7% in the plane and +0.8% along its normal", "values": {"valence_offset_eV": 0.14, "conduction_offset_eV": 1.14, "work_of_separation_J_per_m2": 1.98, "shortest_distance_across_A": 1.91, "interface_dipole_eV": 1.04, "alignment": "between types I and II, as the two valence edges are nearly level"}, "standard_errors": {}, "definitions": {"valence_offset_eV": "The film's valence edge less the substrate's.", "conduction_offset_eV": "The film's conduction edge less the substrate's.", "work_of_separation_J_per_m2": "The energy to part the interface into two relaxed slabs, with the film still strained.", "shortest_distance_across_A": "The shortest distance between an atom of the substrate and one of the film.", "interface_dipole_eV": "How far joining raises the film's levels against the substrate's, from where a common vacuum level puts them."}, "search": ["the learned potential PET-MAD, with D3's dispersion, relaxed 32 placings of 2 pairs of endings, and has a work of separation of 2.01 J/m² for this one", "CaZrO₃ ends, before relaxing and in one cell of its face, in O₂, Zr₂ at 0.5 Å, O₂ at 0.9 Å, Ca₂O₂ at 2.5 Å", "Al₂O₃ ends, before relaxing and in one cell of its face, in AlO₂, Al at 0.9 Å, O₂ at 2.0 Å"], "other_endings": ["in the same DFT with CaZrO₃ ending in Ca₂O₂, O₂ at 1.5 Å, Zr₂ at 2.0 Å, O₂ at 2.5 Å, which ranks 0.82 J/m² behind: valence offset +0.35 eV, conduction offset +1.36 eV, dipole +2.45 eV and work of separation 1.16 J/m², with a bare ionisation energy of 5.85 eV for CaZrO₃ and Al–O nearest across (its joined cell's furthest atom, of O, moved 0.29 Å)"], "bonding": "shortest distance across 1.91 Å (Al–O, the film's atom first); contacts within 1.17 times their covalent radii and 0.7 Å of both atoms' shortest: Al–O 6.2 per nm² at 1.91 Å, O–Zr 6.2 per nm² at 2.23–2.25 Å", "structure": {"cell_A": [[5.572, 0.0, 0.0], [0.0, 5.766, 0.0], [0.0, 0.0, 56.0]], "symbols": "Ca Ca O O O O Zr Zr O O Ca Ca O O O O Zr Zr O O Ca Ca O O O O Zr Zr O O Ca Ca O O O O Zr Zr O O Ca Ca O O O O Zr Zr O O O O Al Al O O Al Al O O O O Al Al O O Al Al O O O O Al Al O O Al Al O O O O Al Al O O Al Al O O O O Al Al O O Al Al O O O O Al Al O O Al Al O O O O Al Al O O Al Al O O O O Al Al O O Al Al O O", "substrate_atoms": 50, "positions_from_the_learned_potential_A": [[2.93, 0.35, 7.5], [5.43, 3.23, 7.5], [3.32, 2.58, 7.32], [5.04, 5.46, 7.32], [1.05, 1.76, 8.84], [1.74, 4.64, 8.84], [0.02, 0.01, 9.25], [2.77, 2.89, 9.25], [4.54, 3.95, 9.68], [3.82, 1.06, 9.68], [2.84, 5.46, 11.3], [5.51, 2.58, 11.3], [2.19, 3.13, 11.3], [0.6, 0.25, 11.3], [3.88, 1.15, 12.83], [4.48, 4.03, 12.83], [2.79, 2.88, 13.28], [0.0, 0.0, 13.28], [1.69, 4.61, 13.74], [1.1, 1.73, 13.74], [2.71, 0.3, 15.28], [0.08, 3.18, 15.28], [3.38, 2.64, 15.28], [4.97, 5.53, 15.28], [1.1, 1.73, 16.83], [1.69, 4.61, 16.83], [0.0, 0.0, 17.28], [2.79, 2.88, 17.28], [4.48, 4.03, 17.73], [3.88, 1.15, 17.73], [2.86, 5.46, 19.28], [5.5, 2.58, 19.28], [2.19, 3.12, 19.28], [0.6, 0.24, 19.28], [3.9, 1.16, 20.8], [4.46, 4.04, 20.8], [2.79, 2.87, 21.27], [0.0, 5.75, 21.27], [1.69, 4.61, 21.72], [1.1, 1.73, 21.72], [2.7, 0.25, 23.31], [0.09, 3.13, 23.31], [3.42, 2.65, 23.27], [4.94, 5.54, 23.27], [1.27, 1.56, 24.72], [1.52, 4.45, 24.72], [0.01, 0.03, 25.22], [2.78, 2.91, 25.21], [4.29, 4.2, 25.68], [4.07, 1.33, 25.68], [3.94, 4.23, 48.68], [1.5, 4.23, 48.66], [2.72, 2.79, 48.42], [5.5, 4.23, 47.82], [5.48, 2.79, 46.8], [2.75, 2.79, 46.6], [2.72, 4.23, 45.63], [0.01, 2.79, 44.91], [1.17, 4.23, 44.83], [4.24, 4.23, 44.71], [5.42, 2.79, 42.96], [2.89, 5.67, 42.82], [4.06, 4.23, 42.79], [1.35, 2.8, 42.0], [1.3, 4.24, 41.01], [4.2, 4.23, 40.93], [4.14, 2.78, 39.93], [1.43, 4.23, 39.14], [2.6, 2.79, 39.11], [0.08, 5.68, 38.97], [1.26, 4.23, 37.21], [4.3, 4.23, 37.07], [5.48, 2.79, 37.04], [2.76, 4.24, 36.25], [2.72, 2.8, 35.26], [0.04, 2.78, 35.18], [5.56, 4.23, 34.19], [2.84, 2.79, 33.4], [4.02, 4.23, 33.36], [1.49, 4.24, 33.22], [2.67, 2.79, 31.46], [0.13, 5.68, 31.34], [1.31, 4.24, 31.31], [4.18, 2.79, 30.49], [4.16, 4.24, 29.49], [1.41, 4.23, 29.45], [1.47, 5.67, 28.47], [4.2, 4.24, 27.6], [5.56, 5.7, 27.45], [2.97, 5.66, 27.6], [3.94, 1.35, 48.68], [1.5, 1.35, 48.66], [2.72, 5.67, 48.42], [5.5, 1.34, 47.82], [5.48, 5.67, 46.8], [2.75, 5.67, 46.6], [2.72, 1.34, 45.63], [0.01, 5.67, 44.91], [1.17, 1.34, 44.83], [4.24, 1.35, 44.71], [5.42, 5.67, 42.96], [2.89, 2.79, 42.82], [4.06, 1.35, 42.79], [1.35, 5.68, 42.0], [1.3, 1.36, 41.01], [4.2, 1.34, 40.93], [4.14, 5.67, 39.93], [1.43, 1.35, 39.14], [2.6, 5.67, 39.11], [0.08, 2.8, 38.97], [1.26, 1.35, 37.21], [4.3, 1.35, 37.07], [5.48, 5.67, 37.04], [2.76, 1.36, 36.25], [2.72, 5.68, 35.26], [0.04, 5.67, 35.18], [5.56, 1.34, 34.19], [2.84, 5.67, 33.4], [4.02, 1.35, 33.36], [1.49, 1.36, 33.22], [2.67, 5.67, 31.46], [0.13, 2.79, 31.34], [1.31, 1.35, 31.31], [4.17, 5.68, 30.49], [4.14, 1.35, 29.49], [1.42, 1.35, 29.45], [1.32, 2.79, 28.47], [4.14, 1.36, 27.6], [5.37, 2.78, 27.63], [2.78, 2.81, 27.43]], "relaxed_positions_A": [[2.93, 0.35, 7.5], [5.43, 3.23, 7.5], [3.32, 2.58, 7.32], [5.04, 5.46, 7.32], [1.05, 1.76, 8.84], [1.74, 4.64, 8.84], [0.02, 0.01, 9.25], [2.77, 2.89, 9.25], [4.54, 3.95, 9.68], [3.82, 1.06, 9.68], [2.84, 5.46, 11.3], [5.51, 2.58, 11.3], [2.19, 3.13, 11.3], [0.6, 0.25, 11.3], [3.88, 1.15, 12.83], [4.48, 4.03, 12.83], [2.79, 2.88, 13.28], [0.0, 0.0, 13.28], [1.69, 4.61, 13.74], [1.1, 1.73, 13.74], [2.71, 0.3, 15.28], [0.08, 3.18, 15.28], [3.38, 2.64, 15.28], [4.97, 5.53, 15.28], [1.1, 1.73, 16.83], [1.69, 4.61, 16.83], [0.0, 0.0, 17.28], [2.79, 2.88, 17.28], [4.48, 4.03, 17.73], [3.88, 1.15, 17.73], [2.86, 5.46, 19.28], [5.5, 2.58, 19.28], [2.19, 3.12, 19.28], [0.6, 0.24, 19.28], [3.89, 1.16, 20.81], [4.47, 4.04, 20.81], [2.79, 2.87, 21.27], [-0.0, 5.75, 21.27], [1.68, 4.61, 21.73], [1.1, 1.72, 21.73], [2.7, 0.25, 23.3], [0.09, 3.14, 23.31], [3.41, 2.66, 23.27], [4.95, 5.54, 23.28], [1.27, 1.57, 24.72], [1.52, 4.46, 24.72], [0.01, 0.03, 25.22], [2.78, 2.92, 25.21], [4.29, 4.22, 25.69], [4.08, 1.34, 25.69], [3.93, 4.23, 48.7], [1.5, 4.23, 48.67], [2.72, 2.79, 48.44], [5.5, 4.23, 47.84], [5.48, 2.79, 46.82], [2.75, 2.79, 46.62], [2.71, 4.23, 45.64], [0.01, 2.79, 44.93], [1.17, 4.23, 44.84], [4.24, 4.23, 44.73], [5.41, 2.79, 42.98], [2.89, 5.68, 42.84], [4.06, 4.24, 42.8], [1.35, 2.8, 42.01], [1.3, 4.24, 41.02], [4.19, 4.23, 40.94], [4.14, 2.79, 39.95], [1.43, 4.23, 39.16], [2.6, 2.79, 39.12], [0.08, 5.68, 38.99], [1.26, 4.23, 37.23], [4.3, 4.24, 37.09], [5.48, 2.8, 37.06], [2.76, 4.24, 36.27], [2.71, 2.8, 35.27], [0.04, 2.79, 35.19], [5.56, 4.23, 34.2], [2.84, 2.79, 33.41], [4.02, 4.23, 33.38], [1.49, 4.24, 33.24], [2.67, 2.8, 31.47], [0.13, 5.68, 31.35], [1.31, 4.24, 31.32], [4.18, 2.8, 30.49], [4.15, 4.24, 29.5], [1.41, 4.24, 29.45], [1.47, 5.68, 28.47], [4.2, 4.25, 27.6], [5.56, 5.7, 27.46], [2.97, 5.67, 27.6], [3.93, 1.35, 48.7], [1.5, 1.35, 48.67], [2.72, 5.68, 48.44], [5.5, 1.35, 47.84], [5.48, 5.67, 46.82], [2.75, 5.67, 46.62], [2.71, 1.35, 45.64], [0.01, 5.67, 44.93], [1.17, 1.35, 44.84], [4.24, 1.35, 44.73], [5.41, 5.68, 42.98], [2.89, 2.8, 42.84], [4.06, 1.35, 42.8], [1.35, 5.68, 42.01], [1.3, 1.36, 41.02], [4.19, 1.35, 40.94], [4.14, 5.67, 39.95], [1.43, 1.35, 39.16], [2.6, 5.68, 39.12], [0.08, 2.8, 38.99], [1.26, 1.35, 37.23], [4.3, 1.36, 37.09], [5.48, 5.68, 37.06], [2.76, 1.36, 36.27], [2.71, 5.68, 35.27], [0.04, 5.67, 35.19], [5.56, 1.35, 34.2], [2.84, 5.68, 33.41], [4.02, 1.35, 33.38], [1.49, 1.36, 33.24], [2.66, 5.68, 31.47], [0.13, 2.8, 31.34], [1.31, 1.36, 31.32], [4.17, 5.68, 30.5], [4.14, 1.36, 29.5], [1.42, 1.36, 29.45], [1.32, 2.8, 28.48], [4.14, 1.36, 27.6], [5.37, 2.79, 27.63], [2.79, 2.82, 27.44]], "largest_force_eV_per_A": 0.074}, "run_times": ["structure search with the learned potential PET-MAD and D3 (130 atoms): 314 s on 16 vCPUs (AMD EPYC).", "r²SCAN+rVV10 potentials and edges of a bulk crystal in our DFT code, 2 runs (10 to 20 atoms): 5 to 6 s each on 16 vCPUs (AMD EPYC, Intel Xeon).", "HSE06 band edges of a bulk crystal in our DFT code (20 atoms): 22 s on 60 vCPUs (AMD EPYC).", "HSE06 band edges of a bulk crystal in our DFT code (10 atoms): 27 s on 16 vCPUs (Intel Xeon).", "r²SCAN+rVV10 relaxation of a slab in our DFT code, 5 runs (50 to 130 atoms): 50 to 513 s each on 16 vCPUs (AMD EPYC, Intel Xeon).", "r²SCAN+rVV10 single point of a slab in our DFT code, 5 runs (50 to 130 atoms): 17 to 88 s each on 16 vCPUs (AMD EPYC, Intel Xeon)."]}